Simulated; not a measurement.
{"material": "Fm-3m ZrB₁₂(110) on Ima2 Ca₂Ga₂O₅(010)", "family": "metals on semiconductors and insulators", "design": {"substrate": "Ca2Ga2O5", "film": "ZrB12", "fit": 1}, "method": "One abrupt interface between two stoichiometric slabs in vacuum, at 0 K, with the film strained to the substrate. Indices are on the axes of each space group's standard setting. Each crystal was relaxed beforehand in r²SCAN+rVV10 in VASP. The learned potential PET-MAD ranked its faces and endings, and with D3 chose the arrangement, and but for magnetic metals and some other magnets set the film's thinning and inner displacements and each slab's far face, which DFT holds as they are. r²SCAN+rVV10 in our DFT code (PAW, 480 eV, dipole correction) relaxed up to 6 Å on each side of the interface, and the same atoms of each slab alone, for up to three pairs of endings. The values are those of the pair with the highest work of separation less the cost of its two cuts, which is the potential's less what the bare slabs gain in DFT. Band edges are those of the unstrained bulk crystals in HSE06, plus any spin–orbit shift from r²SCAN in VASP, lined up by the atoms' potentials in each slab's middle, and followed to the interface along any field there.", "check_against_measurements": {"summary": "The barriers were compared with published measurements on 249 pairs, whatever face was measured and with a pair's two barriers related by its measured gap, and were 0.45 eV off for electrons and 0.53 for holes (root mean square), with the largest misses on wide gaps. Their differences between two substrates under one metal beat predicting none, though for electrons only narrowly without the gaps of over 5 eV, but those between two metals on one substrate didn't: they were 0.44 eV off against 0.38, though 70% of those measured at 0.2 eV or more had the right sign. The works were compared with those of 62 pairs, mostly from liquid drops on ceramics or glass and then raised by 28% (the median by which the solid metals' calculated surface energies exceed their liquids' measured surface tensions), and were 0.76 J/m² too high on average, most of all on nitrides, SiC and diamond, and their differences were worse than predicting none (1.04 against 0.54 J/m²). The dipole is unchecked. Where two metals' barriers were calculated to differ by 0.65 eV or more, the measured difference was typically a third of that, so a ranking of metals is the calculation's, and may not hold in real contacts. The 25 electron barriers that were calculated at 0.6 eV or less, with 1.5 eV or more for holes, were 0.5 eV too low on average. About a fifth of the library was added after this comparison: most of its magnets, ordered alloys and semimetals, every crystal of over 24 atoms, and those with Pr, Nd or a noble gas. Eleven electron barriers with those metals, seven of them Cr's, were then 0.77 eV off, or 0.43 without Cr on BN, which was 2.2 eV too low. Three more were stopped unfinished.", "properties": {"electron barrier": {"bar": "missed, with an error in a change of substrate of 0.63 eV, against a bar of 0.40 and 1.31 for predicting no change", "least_change_taken_as_resolved": "0.65 eV"}, "hole barrier": {"bar": "missed, with an error in a change of substrate of 0.80 eV, against a bar of 0.40 and 1.71 for predicting no change", "least_change_taken_as_resolved": "0.8 eV"}}, "failed": {"a barrier's change between two metals on one substrate": "an error of 0.44 eV, against a bar of 0.40 and 0.38 for predicting no change", "work of separation": "an error in a change of 1.04 J/m², against a bar of 0.45 and 0.54 for predicting no change"}}, "known_limit": "Against measurements of liquid metals on crystals with a gap, this method's works of separation did worse than predicting no change. They are those of ideal, clean faces, and can be many times the measured ones, above all on diamond, SiC and nitrides. Our DFT code often warns that a k-mesh, which is shifted off Γ, lacks the crystal's symmetry. For 107 bulk crystals with that warning, the HSE06 gaps were within 0.1 eV of VASP's. Its effect on the slabs is untested.", "warnings": ["Nothing tests how far the two crystals would react in time, or whether this interface could be grown. Other faces, endings or oxygen contents can give very different values."], "caution": "Some of these results are doubtful; see the notes after them.", "substrate": {"formula": "Ca2Ga2O5", "space_group": "Ima2", "lattice_lengths_A": [14.574, 5.57, 5.346], "face": "(010)", "cells_in_the_ending": 1, "outer_planes_before_relaxing": "O₂, GaO₃ at 0.9 Å, Ca₄Ga₂ at 1.4 Å, GaO₃ at 1.8 Å (the cut goes through a plane of O₄, and leaves it partly filled, with O₂)", "on_the_relaxed_bare_face": "each element's outermost atom lies at a depth of 0.0 Å for O, 0.8 Å for Ga and 0.9 Å for Ca", "hse06_gap_eV": 4.0, "r2scan_rvv10_gap_without_spin_orbit_coupling_eV": 2.94, "spin_orbit_coupling_included": true, "bare_ionisation_energy_eV": 7.26, "bare_electron_affinity_eV": 3.26}, "film": {"formula": "ZrB12", "space_group": "Fm-3m", "lattice_lengths_A": [7.388, 7.388, 7.388], "face": "(110)", "cells_in_the_ending": 1, "outer_planes_before_relaxing": "B₅, B₅ at 0.9 Å, ZrB₂ at 1.8 Å, B₅ at 2.6 Å", "on_the_relaxed_bare_face": "each element's outermost atom lies at a depth of 0.0 Å for B and 1.7 Å for Zr", "note": "The lattice lengths are the unstrained crystal's, and the bare levels the strained film's.", "bare_work_function_eV": 5.19}, "fit": "2 cells of ZrB₁₂(110) on 1 of Ca₂Ga₂O₅(010), with [1-10] along [001], in 77.9 Å² and 230 atoms; the film is strained by +2.3% and −1.4% in the plane and +0.3% along its normal", "values": {"electron_barrier_eV": 0.46, "hole_barrier_eV": 3.54, "work_of_separation_J_per_m2": 2.65, "shortest_distance_across_A": 1.38, "interface_dipole_eV": 1.47}, "standard_errors": {}, "definitions": {"electron_barrier_eV": "The substrate's conduction edge less the Fermi level.", "hole_barrier_eV": "The Fermi level less the substrate's valence edge.", "work_of_separation_J_per_m2": "The energy to part the interface into two relaxed slabs, with the film still strained.", "shortest_distance_across_A": "The shortest distance between an atom of the substrate and one of the film.", "interface_dipole_eV": "How far joining raises the film's levels against the substrate's, from where a common vacuum level puts them."}, "search": ["the learned potential PET-MAD, with D3's dispersion, relaxed 72 placings of 9 pairs of endings, and has a work of separation of 2.93 J/m² for this one", "Ca₂Ga₂O₅ ends, before relaxing and in one cell of its face, in O₂, GaO₃ at 0.9 Å, Ca₄Ga₂ at 1.4 Å, GaO₃ at 1.8 Å (the cut goes through a plane of O₄, and leaves it partly filled, with O₂)", "ZrB₁₂ ends, before relaxing and in one cell of its face, in B₅, B₅ at 0.9 Å, ZrB₂ at 1.8 Å, B₅ at 2.6 Å"], "other_endings": ["in the same DFT with Ca₂Ga₂O₅ ending in O₂, GaO₃ at 1.0 Å, Ca₄Ga₂ at 1.4 Å, GaO₃ at 1.9 Å (the cut goes through a plane of O₄, and leaves it partly filled, with O₂), which ranks 0.24 J/m² behind: electron barrier −0.01 eV, hole barrier 4.01 eV, dipole +1.92 eV and work of separation 2.41 J/m², with a bare ionisation energy of 7.28 eV for Ca₂Ga₂O₅ and B–O nearest across (its joined cell's furthest atom, of O, moved 1.34 Å; less sure, for charge in r²SCAN's own bands, a negative barrier, a rearranged joined cell and the start of a reaction or of mixing)", "in the same DFT with ZrB₁₂ ending in ZrB₂, B₅ at 0.9 Å, B₅ at 1.7 Å, ZrB₂ at 2.6 Å, which ranks 0.60 J/m² behind: electron barrier 0.31 eV, hole barrier 3.70 eV, dipole +0.69 eV and work of separation 2.17 J/m², with a bare work function of 4.25 eV for ZrB₁₂ and B–O nearest across (its joined cell's furthest atom, of O, moved 1.52 Å; less sure, for charge in r²SCAN's own bands, a rearranged joined cell and the start of a reaction or of mixing)"], "bonding": "shortest distance across 1.38 Å (B–O, the film's atom first); contacts within 1.17 times their covalent radii and 0.7 Å of both atoms' shortest: B–O 6.4 per nm² at 1.38–1.49 Å, B–Ga 3.9 per nm² at 2.00–2.18 Å, B–Ca 1.3 per nm² at 2.93 Å", "structure": {"cell_A": [[5.346, 0.0, 0.0], [0.0, 14.574, 0.0], [0.0, 0.0, 43.2]], "symbols": "O O O O O Ga Ca Ca Ga Ga Ca Ca Ga O O O O O O O O O O Ga Ca Ca Ga Ga Ca Ca Ga O O O O O O O O O O Ga Ca Ca Ga Ga Ca Ca Ga O O O O O O O O O O Ga Ca Ca Ga Ga Ca Ca Ga O O O O O O O O O O Ga Ca Ca Ga Ga Ca Ca Ga O O O O O O O O O O Ga Ca Ca Ga Ga Ca Ca Ga O O O O O O O O O O Ga Ca Ca Ga Ga Ca Ca Ga O O O O O Zr B B B B B B B B B B B B Zr B B B B B B B B B B B B Zr B B B B B B B B B B B B Zr B B B B B B B B B B B B Zr B B B B B B B B B B B B Zr B B B B B B B B B B B B Zr B B B B B B B B B B B B Zr B B B B B B B B B B B B", "substrate_atoms": 126, "positions_from_the_learned_potential_A": [[1.13, 7.36, 6.93], [1.13, 14.51, 6.93], [0.63, 10.93, 7.33], [3.07, 2.04, 7.56], [3.06, 5.25, 7.56], [2.34, 10.93, 7.75], [5.34, 1.58, 7.86], [5.33, 5.7, 7.85], [2.55, 0.2, 8.04], [2.55, 7.09, 8.04], [5.32, 12.91, 8.05], [5.32, 8.95, 8.05], [2.59, 3.65, 8.29], [3.02, 12.51, 8.25], [3.02, 9.34, 8.25], [0.71, 3.65, 8.64], [1.47, 6.97, 9.56], [1.47, 0.32, 9.56], [4.1, 0.16, 9.25], [4.1, 7.12, 9.25], [3.33, 3.64, 10.03], [0.27, 9.34, 10.36], [0.26, 12.52, 10.36], [5.2, 3.64, 10.35], [2.7, 8.83, 10.56], [2.71, 13.03, 10.56], [0.07, 7.3, 10.77], [0.07, 14.56, 10.77], [2.73, 5.68, 10.95], [2.73, 1.61, 10.95], [5.19, 10.93, 11.15], [0.16, 5.22, 11.18], [0.16, 2.06, 11.17], [3.31, 10.93, 11.44], [4.08, 14.36, 12.13], [4.08, 7.5, 12.13], [1.4, 7.5, 12.19], [1.4, 14.36, 12.19], [0.63, 10.93, 12.87], [2.92, 2.05, 13.16], [2.92, 5.24, 13.16], [2.5, 10.93, 13.16], [0.02, 1.56, 13.41], [0.02, 5.73, 13.41], [2.75, 0.0, 13.55], [2.75, 7.29, 13.55], [0.02, 13.01, 13.7], [0.02, 8.85, 13.7], [2.5, 3.64, 13.94], [2.92, 12.52, 13.95], [2.92, 9.34, 13.95], [0.63, 3.64, 14.24], [1.4, 7.07, 14.92], [1.4, 0.21, 14.92], [4.08, 0.21, 14.97], [4.08, 7.07, 14.97], [3.3, 3.64, 15.65], [0.25, 9.34, 15.95], [0.25, 12.52, 15.95], [5.18, 3.64, 15.95], [2.69, 8.85, 16.19], [2.69, 13.01, 16.19], [0.08, 7.29, 16.34], [0.08, 0.0, 16.34], [2.69, 5.73, 16.49], [2.69, 1.56, 16.49], [5.18, 10.93, 16.73], [0.25, 5.24, 16.73], [0.25, 2.05, 16.73], [3.3, 10.93, 17.03], [4.08, 14.36, 17.7], [4.08, 7.5, 17.7], [1.4, 7.5, 17.76], [1.4, 14.36, 17.76], [0.63, 10.93, 18.44], [2.92, 2.05, 18.73], [2.92, 5.24, 18.73], [2.5, 10.93, 18.73], [0.02, 1.56, 18.98], [0.02, 5.73, 18.98], [2.75, 0.0, 19.12], [2.75, 7.29, 19.12], [0.02, 13.01, 19.27], [0.02, 8.85, 19.27], [2.5, 3.64, 19.51], [2.92, 12.52, 19.52], [2.92, 9.34, 19.52], [0.63, 3.64, 19.81], [1.38, 7.1, 20.44], [1.4, 0.15, 20.48], [4.07, 0.2, 20.57], [4.05, 7.1, 20.63], [3.3, 3.65, 21.22], [0.08, 9.4, 21.65], [0.09, 12.53, 21.57], [5.16, 3.65, 21.46], [2.76, 8.85, 21.83], [2.84, 12.94, 21.79], [0.1, 7.21, 21.89], [0.12, 14.56, 21.89], [2.69, 5.75, 22.12], [2.67, 1.57, 21.89], [5.28, 10.99, 22.49], [0.21, 5.2, 22.28], [0.32, 2.05, 22.17], [3.52, 10.91, 23.24], [4.21, 14.46, 23.35], [4.07, 7.31, 23.49], [1.42, 7.51, 23.16], [1.55, 14.24, 23.23], [0.92, 11.0, 24.11], [2.93, 2.15, 24.15], [2.59, 5.14, 24.3], [2.66, 10.82, 24.95], [5.24, 1.89, 24.31], [0.27, 5.71, 24.49], [2.7, 0.29, 24.55], [3.03, 6.91, 25.15], [0.16, 13.12, 24.85], [0.02, 8.9, 24.43], [2.57, 3.61, 25.3], [3.4, 13.55, 25.68], [3.25, 8.92, 25.57], [0.49, 3.68, 25.46], [1.21, 7.47, 25.74], [1.11, 0.58, 25.67], [1.75, 13.46, 36.24], [3.64, 9.8, 36.27], [5.25, 9.81, 36.21], [3.98, 13.46, 35.69], [0.8, 11.23, 35.88], [2.45, 8.72, 35.76], [0.8, 8.4, 35.88], [2.45, 10.9, 35.75], [5.22, 12.45, 35.02], [3.4, 7.54, 34.84], [5.22, 7.18, 35.02], [3.4, 12.09, 34.84], [1.2, 9.81, 34.93], [4.17, 9.82, 33.72], [0.77, 13.46, 33.92], [2.51, 13.46, 33.97], [1.43, 9.81, 33.21], [3.33, 7.45, 33.08], [5.11, 12.22, 33.14], [3.33, 12.18, 33.08], [5.11, 7.41, 33.14], [2.41, 8.61, 32.27], [0.61, 11.06, 32.26], [2.41, 11.02, 32.27], [0.62, 8.57, 32.26], [4.21, 13.46, 32.22], [1.63, 13.48, 31.57], [3.28, 9.81, 31.33], [5.0, 9.81, 31.4], [4.33, 13.43, 30.54], [0.53, 10.94, 30.4], [2.33, 8.53, 30.5], [0.52, 8.67, 30.41], [2.33, 11.09, 30.48], [5.0, 12.14, 29.5], [3.22, 7.31, 29.72], [4.98, 7.49, 29.5], [3.23, 12.32, 29.72], [1.54, 9.77, 29.48], [4.03, 9.87, 29.02], [0.68, 13.47, 28.81], [2.42, 13.49, 28.62], [1.4, 9.67, 27.71], [3.51, 7.65, 28.04], [5.11, 12.48, 27.68], [3.35, 12.1, 28.01], [5.15, 7.14, 27.75], [2.9, 9.03, 26.99], [0.84, 11.22, 27.26], [2.54, 10.89, 27.08], [0.96, 8.06, 26.95], [3.68, 13.53, 27.08], [1.75, 6.17, 36.24], [3.64, 2.52, 36.27], [5.25, 2.53, 36.21], [3.98, 6.17, 35.69], [0.8, 3.94, 35.88], [2.45, 1.43, 35.76], [0.8, 1.11, 35.88], [2.45, 3.62, 35.75], [5.22, 5.16, 35.02], [3.4, 0.26, 34.84], [5.22, 14.47, 35.02], [3.4, 4.8, 34.84], [1.2, 2.53, 34.93], [4.17, 2.53, 33.72], [0.77, 6.17, 33.92], [2.51, 6.17, 33.97], [1.43, 2.53, 33.21], [3.33, 0.16, 33.08], [5.11, 4.93, 33.14], [3.33, 4.89, 33.08], [5.11, 0.12, 33.14], [2.41, 1.33, 32.27], [0.61, 3.77, 32.26], [2.41, 3.73, 32.27], [0.62, 1.28, 32.26], [4.21, 6.17, 32.22], [1.63, 6.15, 31.56], [3.31, 2.54, 31.33], [5.04, 2.54, 31.38], [4.32, 6.19, 30.53], [0.59, 3.78, 30.44], [2.37, 1.25, 30.52], [0.56, 1.3, 30.47], [2.39, 3.81, 30.47], [5.03, 4.92, 29.5], [3.24, 14.56, 29.78], [4.99, 0.17, 29.56], [3.26, 5.08, 29.71], [1.48, 2.49, 29.53], [4.23, 2.56, 29.08], [0.73, 6.18, 28.76], [2.47, 6.21, 28.53], [1.09, 2.56, 27.81], [3.37, 0.34, 28.1], [5.13, 5.21, 27.66], [3.38, 4.79, 27.98], [5.11, 14.5, 27.78], [2.49, 1.73, 27.65], [0.58, 3.89, 26.88], [2.6, 3.4, 27.29], [0.88, 0.92, 27.0], [3.77, 6.25, 27.05]], "relaxed_positions_A": [[1.13, 7.36, 6.93], [1.13, 14.51, 6.93], [0.63, 10.93, 7.33], [3.07, 2.04, 7.56], [3.06, 5.25, 7.56], [2.34, 10.93, 7.75], [5.34, 1.58, 7.86], [5.33, 5.7, 7.85], [2.55, 0.2, 8.04], [2.55, 7.09, 8.04], [5.32, 12.91, 8.05], [5.32, 8.95, 8.05], [2.59, 3.65, 8.29], [3.02, 12.51, 8.25], [3.02, 9.34, 8.25], [0.71, 3.65, 8.64], [1.47, 6.97, 9.56], [1.47, 0.32, 9.56], [4.1, 0.16, 9.25], [4.1, 7.12, 9.25], [3.33, 3.64, 10.03], [0.27, 9.34, 10.36], [0.26, 12.52, 10.36], [5.2, 3.64, 10.35], [2.7, 8.83, 10.56], [2.71, 13.03, 10.56], [0.07, 7.3, 10.77], [0.07, 14.56, 10.77], [2.73, 5.68, 10.95], [2.73, 1.61, 10.95], [5.19, 10.93, 11.15], [0.16, 5.22, 11.18], [0.16, 2.06, 11.17], [3.31, 10.93, 11.44], [4.08, 14.36, 12.13], [4.08, 7.5, 12.13], [1.4, 7.5, 12.19], [1.4, 14.36, 12.19], [0.63, 10.93, 12.87], [2.92, 2.05, 13.16], [2.92, 5.24, 13.16], [2.5, 10.93, 13.16], [0.02, 1.56, 13.41], [0.02, 5.73, 13.41], [2.75, 0.0, 13.55], [2.75, 7.29, 13.55], [0.02, 13.01, 13.7], [0.02, 8.85, 13.7], [2.5, 3.64, 13.94], [2.92, 12.52, 13.95], [2.92, 9.34, 13.95], [0.63, 3.64, 14.24], [1.4, 7.07, 14.92], [1.4, 0.21, 14.92], [4.08, 0.21, 14.97], [4.08, 7.07, 14.97], [3.3, 3.64, 15.65], [0.25, 9.34, 15.95], [0.25, 12.52, 15.95], [5.18, 3.64, 15.95], [2.69, 8.85, 16.19], [2.69, 13.01, 16.19], [0.08, 7.29, 16.34], [0.08, 0.0, 16.34], [2.69, 5.73, 16.49], [2.69, 1.56, 16.49], [5.18, 10.93, 16.73], [0.25, 5.24, 16.73], [0.25, 2.05, 16.73], [3.3, 10.93, 17.03], [4.08, 14.36, 17.7], [4.08, 7.5, 17.7], [1.4, 7.5, 17.76], [1.4, 14.36, 17.76], [0.63, 10.93, 18.44], [2.92, 2.05, 18.73], [2.92, 5.24, 18.73], [2.5, 10.93, 18.73], [0.02, 1.56, 18.98], [0.02, 5.73, 18.98], [2.75, 0.0, 19.12], [2.75, 7.29, 19.12], [0.02, 13.01, 19.27], [0.02, 8.85, 19.27], [2.5, 3.64, 19.51], [2.92, 12.52, 19.52], [2.92, 9.34, 19.52], [0.63, 3.64, 19.81], [1.36, 7.09, 20.41], [1.39, 0.16, 20.45], [4.08, 0.2, 20.54], [4.05, 7.1, 20.59], [3.3, 3.65, 21.2], [0.09, 9.4, 21.59], [0.1, 12.52, 21.54], [5.16, 3.65, 21.47], [2.76, 8.87, 21.86], [2.85, 12.91, 21.81], [0.08, 7.24, 21.89], [0.12, 14.54, 21.89], [2.68, 5.77, 22.09], [2.68, 1.56, 21.88], [5.25, 10.98, 22.47], [0.22, 5.21, 22.26], [0.32, 2.04, 22.17], [3.46, 10.92, 23.15], [4.21, 14.43, 23.32], [4.09, 7.35, 23.42], [1.43, 7.53, 23.14], [1.55, 14.23, 23.21], [0.86, 10.98, 24.1], [2.95, 2.13, 24.11], [2.61, 5.15, 24.24], [2.64, 10.84, 24.91], [5.25, 1.88, 24.32], [0.27, 5.69, 24.48], [2.71, 0.29, 24.54], [3.03, 6.91, 25.1], [0.2, 13.11, 24.88], [0.04, 8.87, 24.51], [2.58, 3.61, 25.24], [3.46, 13.6, 25.67], [3.19, 8.94, 25.51], [0.51, 3.67, 25.44], [1.21, 7.38, 25.75], [1.13, 0.58, 25.67], [1.77, 13.48, 36.23], [3.65, 9.83, 36.27], [5.26, 9.84, 36.2], [4.0, 13.48, 35.69], [0.81, 11.25, 35.88], [2.47, 8.74, 35.75], [0.81, 8.42, 35.88], [2.47, 10.93, 35.74], [5.23, 12.47, 35.02], [3.42, 7.57, 34.84], [5.23, 7.2, 35.01], [3.41, 12.11, 34.83], [1.21, 9.84, 34.92], [4.19, 9.84, 33.71], [0.78, 13.48, 33.92], [2.52, 13.48, 33.97], [1.44, 9.84, 33.2], [3.35, 7.47, 33.07], [5.13, 12.24, 33.14], [3.35, 12.2, 33.07], [5.13, 7.43, 33.14], [2.43, 8.64, 32.27], [0.63, 11.08, 32.26], [2.42, 11.04, 32.27], [0.63, 8.59, 32.26], [4.22, 13.48, 32.21], [1.57, 13.47, 31.5], [3.34, 9.84, 31.33], [5.06, 9.83, 31.35], [4.23, 13.46, 30.55], [0.61, 11.06, 30.43], [2.4, 8.6, 30.47], [0.6, 8.58, 30.45], [2.4, 11.05, 30.45], [5.09, 12.24, 29.57], [3.3, 7.44, 29.66], [5.11, 7.38, 29.6], [3.29, 12.27, 29.67], [1.47, 9.79, 29.49], [4.23, 9.86, 28.95], [0.74, 13.49, 28.74], [2.46, 13.5, 28.58], [1.31, 9.68, 27.69], [3.45, 7.68, 27.94], [5.11, 12.48, 27.71], [3.32, 12.1, 27.96], [5.15, 7.25, 27.81], [2.8, 9.03, 26.94], [0.75, 11.19, 27.29], [2.48, 10.9, 27.08], [1.04, 7.99, 26.97], [3.69, 13.54, 27.07], [1.77, 6.19, 36.23], [3.65, 2.54, 36.27], [5.26, 2.55, 36.2], [4.0, 6.2, 35.69], [0.81, 3.97, 35.88], [2.47, 1.46, 35.75], [0.81, 1.13, 35.88], [2.47, 3.64, 35.74], [5.23, 5.19, 35.02], [3.42, 0.28, 34.84], [5.23, 14.49, 35.01], [3.41, 4.82, 34.83], [1.21, 2.55, 34.92], [4.19, 2.55, 33.71], [0.78, 6.19, 33.92], [2.52, 6.19, 33.97], [1.44, 2.55, 33.2], [3.35, 0.19, 33.07], [5.13, 4.95, 33.14], [3.35, 4.91, 33.07], [5.13, 0.14, 33.14], [2.43, 1.35, 32.27], [0.63, 3.8, 32.26], [2.42, 3.75, 32.27], [0.63, 1.3, 32.26], [4.22, 6.19, 32.21], [1.63, 6.18, 31.45], [3.34, 2.55, 31.34], [5.07, 2.56, 31.35], [4.2, 6.21, 30.54], [0.61, 3.83, 30.46], [2.38, 1.3, 30.5], [0.58, 1.28, 30.47], [2.41, 3.79, 30.46], [5.12, 5.02, 29.56], [3.26, 14.65, 29.75], [5.05, 0.14, 29.59], [3.3, 5.0, 29.66], [1.44, 2.52, 29.55], [4.28, 2.65, 29.02], [0.8, 6.2, 28.66], [2.53, 6.23, 28.5], [1.15, 2.55, 27.81], [3.4, 0.36, 28.06], [5.16, 5.16, 27.68], [3.38, 4.8, 27.91], [5.13, 14.52, 27.79], [2.55, 1.73, 27.57], [0.62, 3.88, 26.87], [2.62, 3.41, 27.23], [0.91, 0.94, 27.01], [3.82, 6.26, 27.03]], "largest_force_eV_per_A": 0.07}, "notes_on_the_results": {"warnings": ["Ca₂Ga₂O₅'s bare levels, and so the dipole, are those of its partly filled plane, and may be far from a real surface's. So may the line-up, where the crystals hardly bond.", "The joined cell has rearranged, moving an atom of O in Ca₂Ga₂O₅ by 1.3 Å, and another search could end elsewhere."]}, "run_times": ["structure search with the learned potential PET-MAD and D3 (230 atoms): 989 s on 16 vCPUs (Intel Xeon).", "r²SCAN+rVV10 potentials and edges of a bulk crystal in our DFT code (18 atoms): 12 s on 16 vCPUs (AMD EPYC).", "HSE06 band edges of a bulk crystal in our DFT code (18 atoms): 12 s on 60 vCPUs (AMD EPYC).", "r²SCAN+rVV10 relaxation of a slab in our DFT code, 7 runs (104 to 230 atoms): 61 to 1,274 s each on 16 vCPUs (AMD EPYC, Intel Xeon).", "r²SCAN+rVV10 single point of a slab in our DFT code, 7 runs (104 to 230 atoms): 45 to 432 s each on 16 vCPUs (AMD EPYC, Intel Xeon)."]}